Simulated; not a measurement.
{"formula": "LiCoPtS4", "space_group": "Imma", "property": "Bader charges", "method": {"name": "r²SCAN, with Bader's analysis of the density", "program": "our DFT code", "known_error": "In our tests on over 100 crystals, our DFT code's and VASP's mean charges of an element differed by 0.01 e in the median, and by about 0.3 e at most, in perchlorates, where our DFT code's match a calculation with all the electrons."}, "notes": ["Sites are numbered by element in the order of the structure's list, and are given only where an element's atoms differ by 0.05 e or more.", "A Bader charge is not an oxidation state: in a salt it's usually smaller, and in an alloy it also counts how the atoms share the space.", "Our own script averages the atoms' charges, and gives any maximum of the density on a bond between two like atoms of a non-metal or metalloid to those atoms.", "The values leave out spin–orbit coupling."], "values": {"mean_charges_e": {"Li": 0.88, "Co": 0.84, "Pt": 0.54, "S": -0.56}, "charges_of_unlike_sites_e": {"S1": -0.62, "S2": -0.51}, "mean_basin_volumes_Å3": {"Li": 3.6, "Co": 9.2, "Pt": 16.1, "S": 22.8}}, "structure": {"cell": {"a": 6.82, "b": 7.138, "c": 9.866}, "sites": [["Li", "4e", 0, 0.25, 0.6359], ["Co", "4c", 0.25, 0.25, 0.25], ["Pt", "4a", 0, 0, 0], ["S", "8h", 0, 0.0382, 0.2412], ["S", "8i", 0.2299, 0.25, 0.0207]], "relaxed_in": "r²SCAN", "starting_structure": "a guess, made by putting other elements into another crystal's structure, and relaxing or resizing it with learned potentials"}, "ground_state": {"method": "r²SCAN", "program": "our DFT code", "energy_above_hull_meV_per_atom": 0, "magnetic_order": "none"}, "notes_on_the_results": {"notes": ["The remaining notes are on the crystal's structure and ground state.", "At its size, the gap in r²SCAN is typically 20 to 40% too narrow, by our tests, and can be under half the real one."]}, "run_times": {"this_property": ["Our DFT code, r²SCAN single point with Bader charges (14 atoms, 192 k-points): 41 s on 4 vCPUs (Intel Xeon)."]}}